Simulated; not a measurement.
{"reaction": "WF6 + SiH(NH2)3 → WHF5 + SiF(NH2)3", "site": "SiH(NH2)3 stands for a hydride on nitride. The surface is silicon nitride.", "what": "Exchange. It breaks W–F and Si–H, and makes W–H and Si–F.", "about": "In area-selective deposition, unwanted growth often starts at a few sites or flaws of the surface that should stay bare. This is one first reaction at such a site, of a precursor, a fragment of one, an inhibitor, a co-reactant or a by-product. The second reactant is a small molecule that stands for one site of a surface, and its other groups only cap the bonds that would go on into the solid. It's free in the gas, so it lacks the solid's stiffness, crowding and neighbouring sites, and a cap that bends round and binds can set a value or a trend. Each molecule is taken as a monomer, though some dimerise, as many of Al's do. The entropies and rates are those of two free molecules, so they don't give a chance of sticking to a surface. The reaction was listed by rule, so the same pair may react faster in another way, and its molecules may never have been made. A complex may be held by a cap, and needn't be the lowest. Formulas show which atoms were joined at the start, and no multiple bonds.", "method": {"program": "PySCF 2.15.1, in Gaussian basis sets with density fitting. Elements beyond Kr have scalar-relativistic core potentials, and lighter ones no relativity.", "search": "The learned potential OrbMol-v2 searched each molecule's shapes, conformers and spins. It sought the path from random guesses with the bonds half made, and by drawing the free molecules together, and followed each saddle down on both sides. Isomers of one complex are taken to interconvert freely.", "structures": "The lowest few forms of each molecule and the lowest path's saddles were relaxed in ωB97X-D3(BJ), in def2-TZVP with def2-SVP on C and H. So were that path's intermediates, and the reactants' complex and the deepest one where the potential binds them by over 34 kJ/mol, in one whole spin. That functional also gave the harmonic vibrations (by finite differences), the dipoles, the Mayer bond orders and the Hirshfeld charges, whose free atoms are spherical, spin-restricted Hartree–Fock ones.", "energies": "Single points on those structures in def2-TZVPD, with no counterpoise correction. ωB97M-V is the main method, and each molecule has the spin that is lowest in it. Open shells are unrestricted, and so is a singlet saddle, pair's complex or molecule with a partly filled d shell, where ωB97X-D3(BJ) finds that lower. Those states were tested for stability only in that functional, from which the others start. The d⁰ molecules of Cr, Ru and Os were tested too, unless a doubt says otherwise, but are taken as open shells only where all four functionals prefer that by 8 kJ/mol or more, since exact exchange favours it. Other singlet molecules are restricted and untested. r²SCAN has no exact exchange, and usually puts barriers too low. Spin–orbit coupling is left out, but for the levels of free O, OH and halogen atoms, which are from separate first-order PBE0 runs in our DFT code.", "CCSD(T)": "On restricted Hartree–Fock orbitals with a frozen core, in def2-TZVPP, plus MP2's change on going to def2-QZVPP. It isn't extrapolated to a complete basis. Transition metals' outer s and p shells, and the d shells of Ga to Br and In to I, are correlated in these valence bases with no counterpoise correction, which overbinds their saddles and complexes (by up to 26 kJ/mol, or 39%, in a few tests in MP2).", "thermal_terms": "Ideal gases at 1 bar, of rigid rotors with unscaled harmonic vibrations, each in one conformer. The entropy of modes under about 100 cm⁻¹ is damped by Grimme's formula. All the methods share these terms.", "rates": "Transition-state theory from the free reactants over each saddle, with Eckart's tunnelling. That is in series with their meeting, as hard spheres 5 Å across, and with the products' parting, by detailed balance with such a meeting (or for a single product, with its falling apart at kT/h). They're forward rates, in the limit of high pressure, with any complex in a steady state. An error of 10 kJ/mol changes one eightfold at 300 °C. The shared entropies' error can be tenfold too, and isn't in the spread."}, "known_errors": ["Against measurements on small molecules, ωB97M-V missed three of our five marks. Its reaction enthalpies are off by 7 kJ/mol on average (8%) in 27 cases with no transition metal, which passed, and by 20 (24%) in 14 with one, which missed. Its 16 rates of abstraction are off threefold on average, which passed. Its 12 other rates are off twentyfold, and their changes between like cases by 106%, which missed. The worst are its only two of transition metals: Ti(NMe2)4 with NH3 is ten million times too slow, for no known reason, and Fe(CO)4 with H2, which changes spin, 20,000 times too fast. Its 20 activation energies are off by 7 kJ/mol (42%), which missed. In that order CCSD(T), which lacks that Ti case, is off by 6%, 16%, elevenfold, eightfold and 21%. Four more cases have no calculated rate. Nearly all the rates are of silanes and germanes, and none is of Mo, W, Ru, Rh or Ir, nor of an exchange between centres, a silylation, an addition to an oxo or a transfer of O.", "In 47 random cases with a rate, most of them small, a separate search from other random starts gave one over ten times higher in 1 (2%), by 300,000 times, and over ten times lower in 2.", "DFT refines only the potential's lowest saddle for a stage, unless that fails. ", "No site's model was checked against a measurement on a surface. So a small difference between two sites may be chance."], "molecules": {"WF6": {"spin": "singlet", "reacting_bonds": ["W–F 1.84 Å, order 1.09"], "charges_e": ["W +0.99"], "dipole_D": 0.0, "symmetry_number": 24}, "SiH(NH2)3": {"spin": "singlet", "reacting_bonds": ["Si–H 1.49 Å, order 0.95"], "charges_e": ["Si +0.42"], "dipole_D": 1.11, "symmetry_number": 1}, "WHF5": {"spin": "singlet", "reacting_bonds": ["W–H 1.71 Å, order 0.95"], "charges_e": ["W +0.91"], "dipole_D": 0.73, "symmetry_number": 1}, "SiF(NH2)3": {"spin": "singlet", "reacting_bonds": ["Si–F 1.61 Å, order 1.09"], "charges_e": ["Si +0.50"], "dipole_D": 2.21, "symmetry_number": 1}}, "reaction_enthalpy_at_298_K_kJ_mol": {"ωB97M-V": 1.3, "PW6B95-D3(BJ)": 4.2, "PBE0-D3(BJ)": 7.5, "r²SCAN-D4": 16.2, "CCSD(T)": -1.5, "range": "17.7 kJ/mol, of values near zero", "signs": "too near zero to tell"}, "of_which_zero_point_kJ_mol": -0.6, "reaction_entropy_at_298_K_J_mol_K": 36.5, "ωB97M-V_reaction_free_energy_at_1_bar_kJ_mol": {"100 °C": -12.0, "200 °C": -15.1, "300 °C": -18.1, "400 °C": -21.1}, "paths": [{"whole_spin": "singlet", "tries": 212, "path": "The lowest found. A lower one may exist.", "stages": [{"saddle_between": "the reactants' complex and the products' complex, by descents on the potential, whose saddle is like this one", "imaginary_mode_cm-1": "104i", "enthalpy_over_the_free_reactants_at_298_K_kJ_mol": {"ωB97M-V": 48.3, "PW6B95-D3(BJ)": 37.5, "PBE0-D3(BJ)": 45.6, "r²SCAN-D4": 39.4, "range": "10.8 kJ/mol, 25% of their mean size", "signs": "agree"}, "of_which_zero_point_kJ_mol": 7.7, "entropy_at_298_K_J_mol_K": -170.2, "parting": ["W–F 2.01 Å, order 0.64", "Si–H 1.63 Å, order 0.44"], "forming": ["W–H 1.82 Å, order 0.49", "Si–F 2.10 Å, order 0.30"], "other_bonds_between_the_two": ["W–Si 3.09 Å, order 0.18"], "charge_on_the_first_reactants_atoms_e": -0.18, "structure_Å": "W 0.00 0.00 0.00; F 0.33 -1.74 -0.54; F -1.72 -0.69 -0.31; F -0.47 -0.07 1.78; F 0.70 1.84 0.42; F 1.77 -0.23 0.53; F 0.25 0.57 -1.73; N -0.34 3.61 -1.06; H 0.63 3.47 -1.29; H -0.80 4.32 -1.61; Si -1.12 2.87 0.23; H -1.29 1.28 -0.09; N -0.93 3.09 1.89; H -0.11 2.82 2.41; H -1.61 3.60 2.43; N -2.78 3.23 -0.03; H -3.47 2.93 0.63; H -3.15 3.22 -0.97"}], "lowest_complexes_found": [{"what": "the products' complex", "enthalpy_over_the_free_reactants_at_298_K_kJ_mol": {"ωB97M-V": -96.9, "PW6B95-D3(BJ)": -96.5, "PBE0-D3(BJ)": -91.1, "r²SCAN-D4": -82.1, "range": "14.8 kJ/mol, 16% of their mean size", "signs": "agree"}, "entropy_at_298_K_J_mol_K": -167.5, "parting": ["W–F 3.82 Å, order 0.00", "Si–H 2.59 Å, order 0.00"], "forming": ["W–H 1.68 Å, order 0.94", "Si–F 1.60 Å, order 1.15"], "other_bonds_between_the_two": ["W–N 2.27 Å, order 0.51"], "charge_on_the_first_reactants_atoms_e": -0.41}, {"what": "the reactants' complex", "enthalpy_over_the_free_reactants_at_298_K_kJ_mol": {"ωB97M-V": -40.6, "PW6B95-D3(BJ)": -44.1, "PBE0-D3(BJ)": -38.0, "r²SCAN-D4": -41.5, "range": "6.1 kJ/mol, 15% of their mean size", "signs": "agree"}, "entropy_at_298_K_J_mol_K": -170.4, "parting": ["W–F 1.88 Å, order 0.97", "Si–H 1.47 Å, order 0.98"], "forming": ["W–H 3.75 Å, order 0.00", "Si–F 2.78 Å, order 0.04"], "other_bonds_between_the_two": ["W–N 2.25 Å, order 0.57"], "charge_on_the_first_reactants_atoms_e": -0.27}]}], "rates": {"°C": [100, 200, 300, 400], "log10_rate_constant_cm3_per_molecule_and_s": {"ωB97M-V": [-22.2, -20.6, -19.6, -18.9], "PW6B95-D3(BJ)": [-20.6, -19.4, -18.6, -18.0], "PBE0-D3(BJ)": [-21.8, -20.3, -19.4, -18.7], "r²SCAN-D4": [-20.9, -19.6, -18.8, -18.2], "range": [1.6, 1.2, 1.0, 0.9]}, "ωB97M-V_log10_chance_per_collision": [-12.6, -11.1, -10.2, -9.5], "ωB97M-V_limited_at_300_°C_by": "a saddle", "ωB97M-V_tunnelling_factor_at_the_highest_saddle": [1.0, 1.0, 1.0, 1.0]}, "doubts": ["Some of these results are doubtful; see the notes after them."], "notes_on_the_results": {"doubts": ["On the potential the singlet saddle's descent towards the reactants stops in a strained form, about 33 kJ/mol over them. The way between the two wasn't sought, so the barrier may be higher."]}, "run_times": ["search over shapes, conformers and spins, with the learned potential OrbMol-v2, 4 runs (7 to 11 atoms): 21 to 51 s each on 4 vCPUs (AMD EPYC, Intel Xeon).", "ωB97X-D3(BJ) relaxations and vibrations, and single points in four functionals, in PySCF, 4 runs (7 to 11 atoms): 147 to 278 s each on 8 vCPUs (AMD EPYC, Intel Xeon).", "search for a reaction's path, with the learned potential OrbMol-v2, 2 runs (18 atoms): 570 to 745 s each on 16 vCPUs (AMD EPYC, Intel Xeon).", "ωB97X-D3(BJ) saddle search and vibrations, and single points in four functionals, in PySCF (18 atoms): 1,913 s on 16 vCPUs (AMD EPYC).", "ωB97X-D3(BJ) relaxation of a complex, its vibrations, and single points in four functionals, in PySCF, 2 runs (18 atoms): 1,994 to 2,256 s each on 16 vCPUs (AMD EPYC, Intel Xeon).", "CCSD(T) in a triple-zeta basis, and MP2 in that and a quadruple-zeta one, in PySCF (7 atoms): 630 s on 16 vCPUs (AMD EPYC).", "CCSD(T) in a triple-zeta basis, and MP2 in that and a quadruple-zeta one, in PySCF, 3 runs (7 to 11 atoms): 273 to 506 s each on 8 vCPUs (AMD EPYC, Intel Xeon)."]}